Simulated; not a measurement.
{"material": "Cmc2₁ K₂S₃(110) on Fdd2 Au₂O₃(100)", "family": "junctions of semiconductors and insulators", "design": {"substrate": "Au2O3", "film": "K2S3", "fit": 1}, "method": "One abrupt interface between two stoichiometric slabs in vacuum, at 0 K, with the film strained to the substrate. Indices are on the axes of each space group's standard setting. Each crystal was relaxed beforehand in r²SCAN+rVV10 in VASP. The learned potential PET-MAD ranked its faces and endings, and with D3 chose the arrangement, and but for magnetic metals and some other magnets set the film's thinning and inner displacements and each slab's far face, which DFT holds as they are. r²SCAN+rVV10 in our DFT code (PAW, 480 eV, dipole correction) relaxed up to 6 Å on each side of the interface, and the same atoms of each slab alone, for up to three pairs of endings. The values are those of the pair with the highest work of separation less the cost of its two cuts, which is the potential's less what the bare slabs gain in DFT. Band edges are those of the unstrained bulk crystals in HSE06, plus any spin–orbit shift from r²SCAN in VASP, lined up by the atoms' potentials in each slab's middle, and followed to the interface along any field there.", "check_against_measurements": {"summary": "The valence offsets were compared with published measurements on 103 pairs, whatever face was measured, and the conduction offsets on 40, many of them derived from measured gaps. They were 0.91 and 0.93 eV off (root mean square). Half of the valence offsets were within 0.38 eV, but 19 missed by over 1 eV, and the worst by 3.9 eV. Sorted afterwards, those with a face that is said to be made neutral by a partly filled plane, or with a warning of a field, did no better than predicting no change, and those with a gap of over 6 eV were about 1.2 eV off. The work and the dipole are unchecked. About a fifth of the library was added after this comparison: most of its magnets, ordered alloys and semimetals, every crystal of over 24 atoms, and those with Pr, Nd or a noble gas.", "properties": {"valence offset": {"bar": "missed, with a mean error in a change of 0.92 eV, against a bar of 0.35 and 1.76 for predicting no change", "least_change_taken_as_resolved": "0.95 eV"}, "conduction offset": {"bar": "missed, with a mean error in a change of 0.70 eV, against a bar of 0.35 and 1.42 for predicting no change", "least_change_taken_as_resolved": "0.95 eV"}}}, "known_limit": "Our DFT code often warns that a k-mesh, which is shifted off Γ, lacks the crystal's symmetry. For 107 bulk crystals with that warning, the HSE06 gaps were within 0.1 eV of VASP's. Its effect on the slabs is untested.", "warnings": ["Nothing tests how far the two crystals would react in time, or whether this interface could be grown. Other faces, endings or oxygen contents can give very different values."], "caution": "Some of these results are doubtful; see the notes after them.", "substrate": {"formula": "Au2O3", "space_group": "Fdd2", "lattice_lengths_A": [10.542, 12.862, 3.847], "face": "(100)", "cells_in_the_ending": 1, "outer_planes_before_relaxing": "Au, O₂ at 1.1 Å, O at 1.4 Å, Au₂ at 2.6 Å (the cut goes through a plane of Au₂, and leaves it partly filled, with Au)", "on_the_relaxed_bare_face": "each element's outermost atom lies at a depth of 0.0 Å for O and 0.1 Å for Au", "hse06_gap_eV": 2.5, "r2scan_rvv10_gap_without_spin_orbit_coupling_eV": 1.28, "spin_orbit_coupling_included": true, "bare_ionisation_energy_eV": 7.79, "bare_electron_affinity_eV": 5.29}, "film": {"formula": "K2S3", "space_group": "Cmc2_1", "lattice_lengths_A": [7.272, 9.871, 7.346], "face": "(110)", "cells_in_the_ending": 1, "outer_planes_before_relaxing": "KS, S at 1.3 Å, KS at 2.0 Å, KS at 3.0 Å", "on_the_relaxed_bare_face": "each element's outermost atom lies at a depth of 0.0 Å for S and 0.1 Å for K", "note": "The lattice lengths are the unstrained crystal's, and the bare levels the strained film's.", "hse06_gap_eV": 2.37, "r2scan_rvv10_gap_without_spin_orbit_coupling_eV": 1.57, "spin_orbit_coupling_included": false, "bare_ionisation_energy_eV": 4.48, "bare_electron_affinity_eV": 2.12}, "fit": "2 cells of K₂S₃(110) on 4 of Au₂O₃(100), with [001] along [001], in 99.0 Å² and 260 atoms; the film is strained by +4.9% and +4.7% in the plane and −3.0% along its normal", "values": {"valence_offset_eV": 0.53, "conduction_offset_eV": 0.4, "work_of_separation_J_per_m2": 1.15, "shortest_distance_across_A": 2.29, "interface_dipole_eV": -2.77, "alignment": "staggered (type II), with the lower conduction edge in Au₂O₃ and the higher valence edge in K₂S₃"}, "standard_errors": {}, "definitions": {"valence_offset_eV": "The film's valence edge less the substrate's.", "conduction_offset_eV": "The film's conduction edge less the substrate's.", "work_of_separation_J_per_m2": "The energy to part the interface into two relaxed slabs, with the film still strained.", "shortest_distance_across_A": "The shortest distance between an atom of the substrate and one of the film.", "interface_dipole_eV": "How far joining raises the film's levels against the substrate's, from where a common vacuum level puts them."}, "search": ["the learned potential PET-MAD, with D3's dispersion, relaxed 32 placings, and has a work of separation of 1.08 J/m² for this one", "Au₂O₃ ends, before relaxing and in one cell of its face, in Au, O₂ at 1.1 Å, O at 1.4 Å, Au₂ at 2.6 Å (the cut goes through a plane of Au₂, and leaves it partly filled, with Au)", "K₂S₃ ends, before relaxing and in one cell of its face, in KS, S at 1.3 Å, KS at 2.0 Å, KS at 3.0 Å"], "other_endings": [], "bonding": "shortest distance across 2.29 Å (S–Au, the film's atom first); contacts within 1.17 times their covalent radii and 0.7 Å of both atoms' shortest: S–Au 3.0 per nm² at 2.29–2.42 Å, K–O 11.1 per nm² at 2.45–3.02 Å, K–Au 1.0 per nm² at 3.19 Å", "structure": {"cell_A": [[-7.694, 0.0, 0.0], [0.0, -12.862, 0.0], [0.0, 0.0, 60.48]], "symbols": "Au O O O Au Au O O O Au Au O O O Au Au O O O Au Au O O O Au Au O O O Au Au O O O Au Au O O O Au Au O O O Au Au O O O Au Au O O O Au Au O O O Au Au O O O Au Au O O O Au Au O O O Au Au O O O Au Au O O O Au Au O O O Au Au O O O Au Au O O O Au Au O O O Au Au O O O Au Au O O O Au Au O O O Au Au O O O Au Au O O O Au Au O O O Au Au O O O Au Au O O O Au Au O O O Au Au O O O Au Au O O O Au Au O O O Au Au O O O Au Au O O O Au Au O O O Au K S S K S S K S S K K S S K S S K S S K K S S K S S K S S K K S S K S S K S S K K S S K S S K S S K K S S K S S K S S K K S S K S S K S S K K S S K S S K S S K", "substrate_atoms": 180, "positions_from_the_learned_potential_A": [[-1.52, -4.22, 7.4], [-1.3, -2.24, 7.61], [-5.58, -6.19, 7.75], [-3.45, -4.23, 7.95], [-3.81, -2.52, 9.08], [-3.01, -5.87, 9.21], [-0.48, -1.01, 10.27], [-2.58, -3.18, 10.5], [-4.37, -5.37, 10.68], [-2.93, -0.57, 11.73], [-3.86, -3.79, 11.87], [-3.36, -2.16, 12.92], [-3.59, -6.43, 13.11], [-1.44, -4.27, 13.31], [-1.94, -2.63, 14.35], [-4.83, -5.84, 14.51], [-2.4, -1.06, 15.56], [-4.55, -3.22, 15.75], [-2.4, -5.37, 15.94], [-0.98, -0.59, 16.98], [-1.94, -3.8, 17.15], [-1.44, -2.16, 18.19], [-5.51, -6.43, 18.38], [-3.36, -4.27, 18.58], [-3.87, -2.63, 19.62], [-2.91, -5.84, 19.79], [-0.48, -1.06, 20.83], [-2.62, -3.22, 21.02], [-4.33, -5.37, 21.21], [-2.91, -0.59, 22.25], [-3.87, -3.8, 22.42], [-3.36, -2.16, 23.46], [-3.59, -6.43, 23.66], [-1.44, -4.27, 23.85], [-1.91, -2.64, 24.89], [-4.87, -5.83, 25.02], [-2.3, -1.04, 26.09], [-4.6, -3.29, 26.31], [-2.32, -5.61, 26.56], [-0.96, -0.61, 27.66], [-1.79, -4.06, 27.63], [-1.4, -2.34, 28.64], [-5.27, -7.03, 28.77], [-3.08, -4.27, 29.2], [-3.38, -2.3, 29.07], [-7.29, -10.65, 7.4], [-7.07, -8.67, 7.61], [-3.65, -12.62, 7.75], [-1.53, -10.66, 7.95], [-1.89, -8.95, 9.08], [-1.09, -12.3, 9.21], [-6.25, -7.45, 10.27], [-0.66, -9.61, 10.5], [-2.45, -11.8, 10.68], [-1.0, -7.0, 11.73], [-1.94, -10.23, 11.87], [-1.44, -8.59, 12.92], [-1.66, 0.0, 13.11], [-7.21, -10.7, 13.31], [-0.02, -9.06, 14.35], [-2.91, -12.27, 14.51], [-0.48, -7.49, 15.56], [-2.62, -9.65, 15.75], [-0.48, -11.8, 15.94], [-6.75, -7.02, 16.98], [-0.02, -10.23, 17.15], [-7.21, -8.59, 18.19], [-3.59, 0.0, 18.38], [-1.44, -10.7, 18.58], [-1.94, -9.06, 19.62], [-0.98, -12.27, 19.79], [-6.25, -7.49, 20.83], [-0.7, -9.65, 21.02], [-2.4, -11.8, 21.21], [-0.98, -7.02, 22.25], [-1.94, -10.23, 22.42], [-1.44, -8.59, 23.46], [-1.66, 0.0, 23.66], [-7.21, -10.7, 23.85], [-0.02, -9.07, 24.89], [-2.9, -12.28, 25.05], [-0.54, -7.52, 26.1], [-2.82, -9.6, 26.52], [-0.39, -11.87, 26.58], [-6.78, -7.1, 27.51], [-7.61, -10.27, 27.64], [-7.46, -8.55, 28.69], [-3.51, -0.35, 28.76], [-1.24, -10.66, 29.05], [-1.78, -8.76, 29.15], [-5.37, -4.22, 7.4], [-5.15, -2.24, 7.61], [-1.73, -6.19, 7.75], [-7.3, -4.23, 7.95], [-7.66, -2.52, 9.08], [-6.86, -5.87, 9.21], [-4.33, -1.01, 10.27], [-6.43, -3.18, 10.5], [-0.53, -5.37, 10.68], [-6.77, -0.57, 11.73], [-0.01, -3.79, 11.87], [-7.21, -2.16, 12.92], [-7.43, -6.43, 13.11], [-5.29, -4.27, 13.31], [-5.79, -2.63, 14.35], [-0.98, -5.84, 14.51], [-6.25, -1.06, 15.56], [-0.7, -3.22, 15.75], [-6.25, -5.37, 15.94], [-4.83, -0.59, 16.98], [-5.79, -3.8, 17.15], [-5.29, -2.16, 18.19], [-1.66, -6.43, 18.38], [-7.21, -4.27, 18.58], [-0.02, -2.63, 19.62], [-6.75, -5.84, 19.79], [-4.33, -1.06, 20.83], [-6.47, -3.22, 21.02], [-0.48, -5.37, 21.21], [-6.75, -0.59, 22.25], [-0.02, -3.8, 22.42], [-7.21, -2.16, 23.46], [-7.43, -6.43, 23.66], [-5.29, -4.27, 23.85], [-5.82, -2.65, 24.9], [-1.01, -5.91, 25.04], [-6.36, -1.08, 26.07], [-0.62, -3.33, 26.2], [-6.24, -5.44, 26.54], [-4.94, -0.61, 27.44], [-5.81, -3.89, 27.77], [-5.33, -2.19, 28.72], [-2.37, -6.84, 29.33], [-6.94, -4.24, 29.45], [-7.49, -2.33, 29.93], [-3.45, -10.65, 7.4], [-3.22, -8.67, 7.61], [-7.5, -12.62, 7.75], [-5.37, -10.66, 7.95], [-5.73, -8.95, 9.08], [-4.93, -12.3, 9.21], [-2.4, -7.45, 10.27], [-4.51, -9.61, 10.5], [-6.3, -11.8, 10.68], [-4.85, -7.0, 11.73], [-5.78, -10.23, 11.87], [-5.29, -8.59, 12.92], [-5.51, 0.0, 13.11], [-3.36, -10.7, 13.31], [-3.87, -9.06, 14.35], [-6.75, -12.27, 14.51], [-4.33, -7.49, 15.56], [-6.47, -9.65, 15.75], [-4.33, -11.8, 15.94], [-2.91, -7.02, 16.98], [-3.87, -10.23, 17.15], [-3.36, -8.59, 18.19], [-7.43, 0.0, 18.38], [-5.29, -10.7, 18.58], [-5.79, -9.06, 19.62], [-4.83, -12.27, 19.79], [-2.4, -7.49, 20.83], [-4.55, -9.65, 21.02], [-6.25, -11.8, 21.21], [-4.83, -7.02, 22.25], [-5.79, -10.23, 22.42], [-5.29, -8.59, 23.46], [-5.51, 0.0, 23.66], [-3.36, -10.7, 23.85], [-3.92, -9.07, 24.96], [-6.78, -12.29, 25.03], [-4.55, -7.47, 26.05], [-6.39, -9.65, 26.22], [-4.39, -11.85, 26.41], [-3.55, -6.86, 27.72], [-4.04, -10.48, 27.87], [-3.61, -9.35, 29.43], [-0.21, -0.36, 29.56], [-5.28, -11.4, 29.12], [-6.28, -10.42, 30.52], [-5.18, -12.79, 52.98], [-4.59, -3.11, 53.08], [-3.16, -4.21, 52.05], [-7.32, -3.46, 51.43], [-0.26, -0.22, 51.28], [-4.06, -4.97, 50.32], [-3.23, -1.72, 50.25], [-6.8, -0.86, 49.65], [-0.29, -2.26, 48.62], [-1.49, -5.53, 48.39], [-5.36, -4.21, 47.51], [-4.1, -0.97, 47.3], [-2.95, -2.39, 46.28], [-7.04, -1.53, 45.72], [-0.25, -4.68, 45.52], [-4.15, -3.1, 44.72], [-3.2, -12.69, 44.52], [-6.79, -5.4, 43.94], [-0.28, -0.37, 42.94], [-1.52, -3.56, 42.73], [-5.36, -2.3, 41.83], [-4.1, -5.5, 41.63], [-2.95, -0.48, 40.6], [-7.04, -12.48, 40.04], [-0.25, -2.77, 39.84], [-4.15, -1.2, 39.04], [-3.2, -4.35, 38.84], [-6.79, -3.5, 38.26], [-0.28, -4.9, 37.26], [-1.52, -1.66, 37.05], [-5.06, -0.21, 35.8], [-4.1, -3.35, 35.96], [-3.07, -4.84, 34.94], [-6.99, -4.02, 34.4], [-0.99, -1.39, 33.84], [-4.54, -11.16, 33.1], [-2.91, -3.55, 31.95], [-6.83, -0.94, 33.05], [-6.18, -2.4, 31.79], [-2.59, -11.91, 30.73], [-5.18, -6.36, 52.98], [-4.59, -9.54, 53.08], [-3.16, -10.64, 52.05], [-7.32, -9.89, 51.43], [-0.26, -6.66, 51.28], [-4.06, -11.4, 50.32], [-3.23, -8.15, 50.25], [-6.8, -7.29, 49.65], [-0.29, -8.69, 48.62], [-1.49, -11.96, 48.39], [-5.36, -10.64, 47.51], [-4.1, -7.4, 47.3], [-2.95, -8.82, 46.28], [-7.04, -7.96, 45.72], [-0.25, -11.11, 45.52], [-4.15, -9.53, 44.72], [-3.2, -6.26, 44.52], [-6.79, -11.83, 43.94], [-0.28, -6.8, 42.94], [-1.52, -9.99, 42.73], [-5.36, -8.74, 41.83], [-4.1, -11.93, 41.63], [-2.95, -6.91, 40.6], [-7.04, -6.05, 40.04], [-0.25, -9.2, 39.84], [-4.15, -7.63, 39.04], [-3.2, -10.79, 38.84], [-6.79, -9.93, 38.26], [-0.28, -11.33, 37.26], [-1.52, -8.09, 37.05], [-5.5, -6.95, 36.15], [-4.29, -9.88, 36.15], [-3.25, -10.68, 34.58], [-7.66, -10.99, 34.22], [-0.46, -7.03, 34.1], [-4.37, -5.68, 33.59], [-4.24, -7.61, 31.1], [-6.76, -8.18, 33.16], [-0.14, -9.33, 31.75], [-0.09, -6.32, 30.54]], "relaxed_positions_A": [[-1.52, -4.22, 7.4], [-1.3, -2.24, 7.61], [-5.58, -6.19, 7.75], [-3.45, -4.23, 7.95], [-3.81, -2.52, 9.08], [-3.01, -5.87, 9.21], [-0.48, -1.01, 10.27], [-2.58, -3.18, 10.5], [-4.37, -5.37, 10.68], [-2.93, -0.57, 11.73], [-3.86, -3.79, 11.87], [-3.36, -2.16, 12.92], [-3.59, -6.43, 13.11], [-1.44, -4.27, 13.31], [-1.94, -2.63, 14.35], [-4.83, -5.84, 14.51], [-2.4, -1.06, 15.56], [-4.55, -3.22, 15.75], [-2.4, -5.37, 15.94], [-0.98, -0.59, 16.98], [-1.94, -3.8, 17.15], [-1.44, -2.16, 18.19], [-5.51, -6.43, 18.38], [-3.36, -4.27, 18.58], [-3.87, -2.63, 19.62], [-2.91, -5.84, 19.79], [-0.48, -1.06, 20.83], [-2.62, -3.22, 21.02], [-4.33, -5.37, 21.21], [-2.91, -0.59, 22.25], [-3.87, -3.8, 22.42], [-3.36, -2.16, 23.46], [-3.59, -6.43, 23.66], [-1.44, -4.27, 23.85], [-1.91, -2.64, 24.88], [-4.87, -5.84, 25.02], [-2.3, -1.03, 26.09], [-4.62, -3.31, 26.3], [-2.3, -5.58, 26.55], [-0.97, -0.6, 27.62], [-1.77, -4.03, 27.62], [-1.39, -2.32, 28.64], [-5.28, -6.95, 28.77], [-3.05, -4.24, 29.18], [-3.37, -2.27, 29.05], [-7.29, -10.65, 7.4], [-7.07, -8.67, 7.61], [-3.65, -12.62, 7.75], [-1.53, -10.66, 7.95], [-1.89, -8.95, 9.08], [-1.09, -12.3, 9.21], [-6.25, -7.45, 10.27], [-0.66, -9.61, 10.5], [-2.45, -11.8, 10.68], [-1.0, -7.0, 11.73], [-1.94, -10.23, 11.87], [-1.44, -8.59, 12.92], [-1.66, 0.0, 13.11], [-7.21, -10.7, 13.31], [-0.02, -9.06, 14.35], [-2.91, -12.27, 14.51], [-0.48, -7.49, 15.56], [-2.62, -9.65, 15.75], [-0.48, -11.8, 15.94], [-6.75, -7.02, 16.98], [-0.02, -10.23, 17.15], [-7.21, -8.59, 18.19], [-3.59, 0.0, 18.38], [-1.44, -10.7, 18.58], [-1.94, -9.06, 19.62], [-0.98, -12.27, 19.79], [-6.25, -7.49, 20.83], [-0.7, -9.65, 21.02], [-2.4, -11.8, 21.21], [-0.98, -7.02, 22.25], [-1.94, -10.23, 22.42], [-1.44, -8.59, 23.46], [-1.66, 0.0, 23.66], [-7.21, -10.7, 23.85], [-0.02, -9.07, 24.88], [-2.89, -12.28, 25.05], [-0.54, -7.52, 26.11], [-2.8, -9.59, 26.5], [-0.4, -11.86, 26.56], [-6.78, -7.11, 27.5], [-7.63, -10.27, 27.64], [-7.44, -8.57, 28.71], [-3.57, -0.32, 28.8], [-1.23, -10.64, 29.08], [-1.78, -8.74, 29.16], [-5.37, -4.22, 7.4], [-5.15, -2.24, 7.61], [-1.73, -6.19, 7.75], [-7.3, -4.23, 7.95], [-7.66, -2.52, 9.08], [-6.86, -5.87, 9.21], [-4.33, -1.01, 10.27], [-6.43, -3.18, 10.5], [-0.53, -5.37, 10.68], [-6.77, -0.57, 11.73], [-0.01, -3.79, 11.87], [-7.21, -2.16, 12.92], [-7.43, -6.43, 13.11], [-5.29, -4.27, 13.31], [-5.79, -2.63, 14.35], [-0.98, -5.84, 14.51], [-6.25, -1.06, 15.56], [-0.7, -3.22, 15.75], [-6.25, -5.37, 15.94], [-4.83, -0.59, 16.98], [-5.79, -3.8, 17.15], [-5.29, -2.16, 18.19], [-1.66, -6.43, 18.38], [-7.21, -4.27, 18.58], [-0.02, -2.63, 19.62], [-6.75, -5.84, 19.79], [-4.33, -1.06, 20.83], [-6.47, -3.22, 21.02], [-0.48, -5.37, 21.21], [-6.75, -0.59, 22.25], [-0.02, -3.8, 22.42], [-7.21, -2.16, 23.46], [-7.43, -6.43, 23.66], [-5.29, -4.27, 23.85], [-5.82, -2.66, 24.89], [-1.0, -5.9, 25.05], [-6.35, -1.08, 26.06], [-0.61, -3.3, 26.19], [-6.24, -5.44, 26.54], [-4.94, -0.59, 27.42], [-5.81, -3.88, 27.76], [-5.32, -2.17, 28.69], [-2.34, -6.81, 29.32], [-6.95, -4.19, 29.46], [-7.44, -2.24, 29.9], [-3.45, -10.65, 7.4], [-3.22, -8.67, 7.61], [-7.5, -12.62, 7.75], [-5.37, -10.66, 7.95], [-5.73, -8.95, 9.08], [-4.93, -12.3, 9.21], [-2.4, -7.45, 10.27], [-4.51, -9.61, 10.5], [-6.3, -11.8, 10.68], [-4.85, -7.0, 11.73], [-5.78, -10.23, 11.87], [-5.29, -8.59, 12.92], [-5.51, 0.0, 13.11], [-3.36, -10.7, 13.31], [-3.87, -9.06, 14.35], [-6.75, -12.27, 14.51], [-4.33, -7.49, 15.56], [-6.47, -9.65, 15.75], [-4.33, -11.8, 15.94], [-2.91, -7.02, 16.98], [-3.87, -10.23, 17.15], [-3.36, -8.59, 18.19], [-7.43, 0.0, 18.38], [-5.29, -10.7, 18.58], [-5.79, -9.06, 19.62], [-4.83, -12.27, 19.79], [-2.4, -7.49, 20.83], [-4.55, -9.65, 21.02], [-6.25, -11.8, 21.21], [-4.83, -7.02, 22.25], [-5.79, -10.23, 22.42], [-5.29, -8.59, 23.46], [-5.51, 0.0, 23.66], [-3.36, -10.7, 23.85], [-3.92, -9.07, 24.96], [-6.78, -12.29, 25.03], [-4.55, -7.47, 26.05], [-6.41, -9.66, 26.22], [-4.39, -11.83, 26.39], [-3.54, -6.84, 27.71], [-4.04, -10.43, 27.82], [-3.65, -9.3, 29.4], [-0.13, -0.29, 29.45], [-5.44, -11.24, 28.96], [-5.82, -10.58, 30.76], [-4.97, -12.57, 52.69], [-4.39, -2.89, 52.78], [-2.96, -3.99, 51.75], [-7.12, -3.23, 51.13], [-0.06, -0.0, 50.99], [-3.86, -4.74, 50.02], [-3.03, -1.49, 49.95], [-6.6, -0.64, 49.36], [-0.08, -2.04, 48.32], [-1.29, -5.31, 48.09], [-5.16, -3.99, 47.22], [-3.9, -0.75, 47.01], [-2.75, -2.17, 45.99], [-6.84, -1.31, 45.43], [-0.05, -4.46, 45.22], [-3.95, -2.88, 44.43], [-3.0, -12.47, 44.22], [-6.58, -5.18, 43.65], [-0.08, -0.15, 42.64], [-1.32, -3.34, 42.44], [-5.16, -2.08, 41.54], [-3.9, -5.27, 41.33], [-2.75, -0.26, 40.31], [-6.84, -12.26, 39.75], [-0.05, -2.55, 39.54], [-3.95, -0.97, 38.75], [-3.0, -4.13, 38.55], [-6.58, -3.27, 37.97], [-0.08, -4.67, 36.96], [-1.32, -1.44, 36.76], [-5.12, 0.09, 35.56], [-3.86, -3.01, 35.61], [-2.94, -4.71, 34.82], [-6.72, -3.8, 34.17], [-1.07, -1.34, 33.58], [-4.5, -11.11, 32.72], [-2.58, -3.7, 31.79], [-6.98, -0.6, 32.81], [-6.02, -1.98, 31.67], [-2.23, -12.16, 30.71], [-4.97, -6.14, 52.69], [-4.39, -9.32, 52.78], [-2.96, -10.42, 51.75], [-7.12, -9.66, 51.13], [-0.06, -6.43, 50.99], [-3.86, -11.18, 50.02], [-3.03, -7.92, 49.95], [-6.6, -7.07, 49.36], [-0.08, -8.47, 48.32], [-1.29, -11.74, 48.09], [-5.16, -10.42, 47.22], [-3.9, -7.18, 47.01], [-2.75, -8.6, 45.99], [-6.84, -7.74, 45.43], [-0.05, -10.89, 45.22], [-3.95, -9.31, 44.43], [-3.0, -6.04, 44.22], [-6.58, -11.61, 43.65], [-0.08, -6.58, 42.64], [-1.32, -9.77, 42.44], [-5.16, -8.51, 41.54], [-3.9, -11.7, 41.33], [-2.75, -6.69, 40.31], [-6.84, -5.83, 39.75], [-0.05, -8.98, 39.54], [-3.95, -7.4, 38.75], [-3.0, -10.56, 38.55], [-6.58, -9.71, 37.97], [-0.08, -11.1, 36.96], [-1.32, -7.87, 36.76], [-5.36, -6.81, 35.99], [-3.88, -9.64, 35.64], [-3.69, -9.48, 33.61], [-8.78, -11.02, 34.09], [-0.3, -6.84, 33.85], [-4.24, -5.58, 33.47], [-4.29, -7.48, 31.05], [-6.87, -8.53, 33.61], [0.19, -9.39, 31.82], [-0.01, -6.35, 30.47]], "largest_force_eV_per_A": 0.076}, "notes_on_the_results": {"warnings": ["Alone, the slab of Au₂O₃ has states deep in its gap, as a face that isn't fully reconstructed does. Its bare levels, the dipole and the work may therefore be far from a real surface's, and so may the line-up where the crystals hardly bond.", "The joined cell has rearranged, moving an atom of Au in Au₂O₃ by 1.6 Å and an atom of K in K₂S₃ by 2.5 Å, and another search could end elsewhere.", "The crystals have begun to react or mix, and the values include that. These atoms have lost at least half of their shortest bonds to their own crystal, and are bonded to the other: 1 Au of Au₂O₃ (from O to S).", "Alone, the slab of Au₂O₃ has rearranged, moving an atom of Au by 3.0 Å. Its bare levels are that slab's, and the work is measured against it."]}, "run_times": ["structure search with the learned potential PET-MAD and D3 (260 atoms): 1,273 s on 16 vCPUs (AMD EPYC).", "r²SCAN+rVV10 potentials and edges of a bulk crystal in our DFT code, 2 runs (10 atoms): 6 to 10 s each on 16 vCPUs (AMD EPYC).", "HSE06 band edges of a bulk crystal in our DFT code, 2 runs (10 atoms): 12 to 13 s each on 16 vCPUs (AMD EPYC).", "r²SCAN+rVV10 relaxation of a slab in our DFT code, 4 runs (80 to 260 atoms): 75 to 3,743 s each on 16 vCPUs (AMD EPYC, Intel Xeon).", "r²SCAN+rVV10 single point of a slab in our DFT code (260 atoms): 352 s on 60 vCPUs (Intel Xeon).", "r²SCAN+rVV10 single point of a slab in our DFT code, 2 runs (80 to 180 atoms): 50 to 273 s each on 16 vCPUs (AMD EPYC)."]}